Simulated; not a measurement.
{"subject": "Segregation of Cu to the Σ3 (111)[1-10] symmetric tilt boundary of Al (fcc)", "series": ["Guests at the Σ3 (111)[1-10] symmetric tilt boundary of Al (fcc), in which the guest changes", "Cu at the grain boundaries of Al (fcc), in which the boundary changes", "Cu at the Σ3 (111)[1-10] symmetric tilt boundary of fcc metals, in which the host changes"], "method": "Plane-wave PAW r²SCAN, at a cutoff of 450 eV, with no spin–orbit coupling, zero-point energy or entropy. The periodic cell has 144 sites and one guest for every 0.83 nm² of the boundary, 9.8 Å from its images. Its size is fixed, and its second boundary, whose atoms are held, is 13.9 Å away. The learned potential PET-MAD proposed forms at the boundary from 15 starts. r²SCAN relaxed 4 of those forms, mostly the likeliest to be lowest. The perfect crystal, in a cell of 256 sites, was searched likewise. The starts had the guest both on sites and in holes, and an atom that it replaces goes to the perfect crystal. A guest beside a vacancy wasn't tried, and a large one may lie lower there. Relaxations ran to 0.015 eV/Å, looser than the program's default, on 6 k-points with a Gaussian smearing of 0.25 eV. Each energy is a single point on 24 k-points, at a smearing of 0.15 eV, with a search for lower electronic states, extrapolated to no smearing. In those the program solves a few k-points and interpolates to the rest, which isn't its default, and the search's trials take a coarser mesh. The other cells' meshes are about as dense. The other methods are such single points on r²SCAN's lowest structures, scaled to their own volume of Al: PBEsol (360 eV, lengths × 1.0048) and RPBE (360 eV, lengths × 1.0177). Neighbours are an element's atoms up to 1.25 times as far as its nearest. A Bader charge is left out where the program warned that the basins are ill-defined. A segregation energy is a form's energy less that of the guest's lowest form in the perfect crystal, so a negative one means that the boundary binds it. Whether the guest would dissolve or precipitate isn't tested.", "known_errors": "In our tests on 14 cases in metals, twice the area moved the lowest segregation energy by 0.04 eV on average (6% of the mean size, and at most 0.20 eV), and the change in the work of separation by 0.05 eV on average (5% of the mean size, and at most 0.39 eV). Harder searches on other potentials found a form over 0.05 eV lower, in the bulk or at the boundary, in none of 40 random cases, and on the faces in 1 of 40.", "lab_check": "This sort missed its lab check, of segregation energies in metals. Differences between guests' enthalpies in one metal were off by 0.43 eV, or 139% of their measured size. The median of three of our higher-energy boundaries stood for a polycrystal. Ours is the lowest site's energy at 0 K, while a measurement is made hot, and averages over many sites.", "clean_boundary": {"method": "r²SCAN", "crystal": "fcc", "sigma": 3, "disorientation_deg": 60.0, "energy_J_m2": 0.067, "excess_volume_A": 0.03, "work_of_separation_J_m2": 1.82, "roomiest_hole_radius_A": 2.0, "roomiest_hole_radius_in_the_bulk_A": 2.0, "repeat_in_coincidence_cells": 1, "found_by": "A search of 4,520 trials on interatomic potentials, ranked by the learned PET-MAD, varied the grains' slide, the boundary's number of atoms and its repeat, at the crystal's composition. r²SCAN relaxed the lowest candidates, and this is the lowest of those that ended soundly, or the simplest that ties with it."}, "in_the_perfect_crystal": [{"form": "in place of Al", "r²SCAN": {"site_without_the_guest": {"neighbours": "12 Al at a mean 2.82 Å", "Voronoi_volume_A3": 15.9}, "guest_to_neighbours_A": {"Al": [2.78, 2.78, 2.78, 2.78, 2.78, 2.78, 2.78, 2.78, 2.78, 2.78, 2.78, 2.78]}, "guest_Voronoi_volume_A3": 15.2, "largest_move_of_the_host_A": 0.04, "guest_Bader_charge_e": -0.78}}, {"form": "interstitial", "r²SCAN": {"nearest_site_of_the_clean_cell_A": 1.99, "guest_to_neighbours_A": {"Al": [2.3, 2.3, 2.3, 2.3, 2.3, 2.3]}, "guest_Voronoi_volume_A3": 12.1, "largest_move_of_the_host_A": 0.31, "guest_Bader_charge_e": -3.14, "above_the_lowest_eV": 1.73}}], "at_the_boundary": [{"form": "in place of Al, on the plane", "such_places_per_nm2": 14.47, "r²SCAN": {"site_without_the_guest": {"neighbours": "12 Al at a mean 2.83 Å", "Voronoi_volume_A3": 16.1}, "guest_to_neighbours_A": {"Al": [2.78, 2.78, 2.79, 2.79, 2.79, 2.79, 2.79, 2.79, 2.79, 2.79, 2.79, 2.79]}, "guest_Voronoi_volume_A3": 15.3, "largest_move_of_the_host_A": 0.06, "guest_Bader_charge_e": -0.82, "segregation_energy_eV": 0.01}}, {"form": "in place of Al, 2.3 Å from the plane", "such_places_per_nm2": 28.94, "r²SCAN": {"site_without_the_guest": {"neighbours": "12 Al at a mean 2.82 Å", "Voronoi_volume_A3": 16.0}, "guest_to_neighbours_A": {"Al": [2.73, 2.74, 2.74, 2.78, 2.78, 2.78, 2.78, 2.78, 2.78, 2.84, 2.84, 2.84]}, "guest_Voronoi_volume_A3": 15.3, "largest_move_of_the_host_A": 0.06, "guest_Bader_charge_e": -0.77, "segregation_energy_eV": 0.05}}, {"form": "interstitial, 1.4 Å from the plane", "such_places_per_nm2": 28.94, "r²SCAN": {"nearest_site_of_the_clean_cell_A": 1.78, "guest_to_neighbours_A": {"Al": [2.25, 2.26, 2.29, 2.35, 2.38, 2.39]}, "guest_Voronoi_volume_A3": 12.2, "largest_move_of_the_host_A": 0.48, "segregation_energy_eV": 1.65}}, {"form": "interstitial, 3.4 Å from the plane", "such_places_per_nm2": 86.83, "r²SCAN": {"nearest_site_of_the_clean_cell_A": 1.64, "guest_to_neighbours_A": {"Al": [2.26, 2.27, 2.32, 2.33, 2.39, 2.43]}, "guest_Voronoi_volume_A3": 12.2, "largest_move_of_the_host_A": 0.62, "segregation_energy_eV": 1.7}}], "lowest_form": {"segregation_energy_eV": {"r²SCAN": 0.01, "PBEsol": 0.01, "RPBE": 0.01}, "agreement": "In r²SCAN, PBEsol and RPBE the value is within 0.05 eV of zero."}, "cohesion": {"method": "The cell is parted at the weakest cut that was found for the clean boundary (others may be as weak) by 13 Å of vacuum, with a dipole correction, and relaxed. The change in the work of separation is the guest's energy on the faces less that in its lowest form at the boundary (Rice and Wang's measure), so a positive one strengthens it and a negative one embrittles it. This is ideal brittle parting, with no plasticity, and it matters only as far as the guest gathers there. r²SCAN relaxed 3 of the potential's forms on the faces.", "lab_check": "This sort passed its lab check, of the sign of a guest's effect on cohesion in metals. Most of those measurements are loose, and the size of the change is unchecked.", "with_the_guest_in_its_lowest_form_on_or_just_under_either_face": {"form": "in place of Al, 2.6 Å beneath the outermost plane of a face", "r²SCAN": {"site_without_the_guest": {"neighbours": "12 Al at a mean 2.84 Å", "Voronoi_volume_A3": 16.1}, "guest_to_neighbours_A": {"Al": [2.73, 2.73, 2.73, 2.78, 2.78, 2.78, 2.78, 2.79, 2.79, 2.84, 2.84, 2.85]}, "guest_Voronoi_volume_A3": 15.3, "largest_move_of_the_host_A": 0.21, "guest_Bader_charge_e": -0.8, "change_in_work_function_eV": 0.0, "segregation_energy_eV": 0.05}, "change_in_work_of_separation_eV_per_guest": {"r²SCAN": 0.03, "PBEsol": 0.01, "RPBE": 0.0}, "at_this_coverage": {"r²SCAN": {"J_m2": 0.01, "percent_of_the_clean_work": 0.3}}, "agreement": "In r²SCAN, PBEsol and RPBE the value is within 0.05 eV of zero."}, "with_the_guest_left_where_that_cut_finds_it": {"form": "in place of Al, 0.5 Å beneath the outermost plane of a face, though open to the vacuum", "r²SCAN": {"site_without_the_guest": {"neighbours": "9 Al at a mean 2.83 Å"}, "guest_off_that_site_A": 0.51, "guest_to_neighbours_A": {"Al": [2.6, 2.6, 2.6, 2.78, 2.78, 2.78, 2.78, 2.78, 2.78]}, "largest_move_of_the_host_A": 0.22, "guest_Bader_charge_e": -0.98, "change_in_work_function_eV": 0.02, "segregation_energy_eV": 0.14}, "change_in_work_of_separation_eV_per_guest": {"r²SCAN": 0.13, "PBEsol": 0.11, "RPBE": 0.07}, "at_this_coverage": {"r²SCAN": {"J_m2": 0.03, "percent_of_the_clean_work": 1.4}}, "agreement": "The methods agree on the sign. In r²SCAN, PBEsol and RPBE it raises the work of this parting, which isn't the easiest. They span 0.06 eV, or 46% of the largest."}}, "structure": {"about": "The lowest form at the boundary, relaxed in r²SCAN, in Å, from the guest outwards. The boundary is normal to z.", "cell": [[8.474, 4.892, 0.0], [-8.474, 4.892, 0.0], [0.0, 0.0, 27.727]], "atoms": "Cu 0.00 0.00 0.00; Al -2.78 0.00 0.01; Al -1.39 -2.41 0.01; Al -1.39 0.80 -2.28; Al -1.38 2.42 0.01; Al 1.40 -2.41 0.01; Al 0.00 -1.61 -2.28; Al 1.39 0.80 -2.28; Al 1.39 2.42 0.00; Al 2.79 0.00 0.00; Al 0.00 -1.61 2.28; Al -1.39 0.80 2.28; Al 1.39 0.80 2.28; Al -2.83 -1.63 -2.31; Al 0.00 3.27 -2.31; Al 2.83 -1.63 -2.31; Al -2.83 -1.63 2.32; Al 0.00 3.27 2.32; Al 2.83 -1.63 2.32; Al 0.00 1.62 -4.60; Al 1.40 -0.82 -4.60; Al -4.22 0.81 -2.31; Al -1.41 -0.82 -4.60; Al -1.41 -4.06 -2.31; Al -2.82 3.26 -2.31; Al 1.41 -4.07 -2.31; Al 2.82 3.26 -2.31; Al 4.23 0.81 -2.31; Al 1.41 -0.81 4.61; Al 0.00 1.63 4.61; Al -1.41 -4.06 2.31; Al -4.23 0.81 2.31; Al -1.41 -0.81 4.61; Al -2.81 3.26 2.31; Al 1.41 -4.07 2.31; Al 2.82 3.26 2.31; Al 4.23 0.81 2.31; Al -4.23 2.45 0.01; Al 0.00 -4.89 0.01; Al -4.24 -2.45 0.00; Al 2.82 1.63 -4.61; Al -2.83 1.63 -4.61; Al 0.00 -3.26 -4.61; Al 2.82 1.63 4.61; Al -5.65 0.00 0.01; Al 0.00 -3.26 4.61; Al -2.82 1.63 4.61; Al 5.65 0.00 0.01; Al 1.41 4.07 -4.61; Al 4.23 -0.82 -4.61; Al -4.24 -0.82 -4.61; Al 1.41 4.08 4.62; Al 4.24 -0.82 4.62; Al -4.24 -0.82 4.62; Al 0.00 0.00 -6.92; Al -0.01 0.00 6.92; Al 5.65 1.63 -4.61; Al 1.41 2.44 -6.92; Al 2.82 0.00 -6.92; Al 1.41 -2.45 -6.92; Al -1.42 2.44 -6.92; Al 5.65 1.63 4.62; Al -5.65 1.63 -4.61; Al -1.42 -2.45 -6.92; Al -2.83 0.00 -6.92; Al 2.82 0.00 6.92; Al 1.41 2.44 6.92; Al -5.65 1.63 4.62; Al 1.41 -2.45 6.92; Al -1.42 2.44 6.92; Al -2.83 0.00 6.92; Al -1.42 -2.45 6.92; Al 7.06 -0.82 -4.61; Al 4.23 2.44 -6.92; Al 4.23 2.44 6.92; Al 7.06 -0.82 4.62; Al -4.24 2.44 -6.92; Al -4.24 2.44 6.92; Al 5.64 0.00 -6.92; Al 5.64 0.00 6.93; Al -5.65 0.00 -6.92; Al -5.65 0.00 6.93; Al 1.41 0.81 -9.23; Al 1.41 0.81 9.24; Al 0.00 -1.63 -9.23; Al -1.42 0.81 -9.23; Al -0.01 -1.63 9.24; Al -1.42 0.81 9.24; Al 2.82 -1.63 -9.23; Al 0.00 3.26 -9.23; Al 2.82 -1.63 9.23; Al -0.01 3.26 9.23; Al -2.83 -1.63 -9.23; Al -2.83 -1.63 9.23; Al 4.23 0.81 9.23; Al 2.82 3.26 9.23; Al 4.23 0.81 -9.23; Al 2.82 3.26 -9.23; Al 1.41 -4.08 -9.23; Al -2.83 3.26 -9.23; Al 1.40 -4.08 9.23; Al -2.83 3.26 9.23; Al -4.24 0.81 -9.23; Al -4.24 0.81 9.24; Al 8.47 0.00 -6.92; Al 8.47 0.00 6.92; Al 7.06 0.81 9.24; Al -0.01 1.62 -11.54; Al 1.40 -0.82 -11.54; Al -0.01 1.62 11.54; Al 7.06 0.81 -9.23; Al 1.40 -0.82 11.54; Al -1.42 -0.82 -11.54; Al -1.42 -0.82 11.54; Al 2.81 1.62 11.54; Al 2.81 1.63 -11.54; Al -0.01 -3.27 -11.54; Al -2.83 1.63 -11.54; Al -0.01 -3.27 11.54; Al -2.83 1.62 11.54; Al 4.23 -0.82 -11.54; Al 1.40 4.07 -11.54; Al 4.23 -0.82 11.54; Al 1.40 4.07 11.54; Al 2.81 -3.27 -11.54; Al -1.42 4.07 -11.54; Al -4.25 -0.82 -11.54; Al -4.25 -0.82 11.54; Al 5.64 1.63 11.54; Al 5.64 1.63 -11.54; Al -5.66 1.62 11.54; Al 7.05 -0.82 11.54; Al -0.01 -0.01 13.86; Al 1.40 2.44 13.86; Al 2.81 -0.01 13.86; Al 1.40 -2.45 13.86; Al -1.42 2.44 13.86; Al -1.42 -2.45 13.86; Al -2.84 -0.01 13.86; Al 4.23 2.44 13.86; Al -4.25 2.44 13.86; Al 5.64 -0.01 13.86; Al -5.66 -0.01 13.86; Al 8.46 -0.01 13.86"}, "run_times": ["relaxations with the learned potential PET-MAD, which propose the guest's sites, 3 runs (144 to 256 atoms): 116 to 190 s each on 16 vCPUs (AMD EPYC).", "r²SCAN relaxation, 16 runs (144 to 257 atoms): 61 to 616 s each on 8 vCPUs (AMD EPYC, Intel Xeon).", "r²SCAN single point, with a search for lower electronic states, in the DFT code, 3 runs (256 to 257 atoms): 21 to 31 s each on one H200.", "PBEsol stresses of the perfect crystal, for its lattice, in the DFT code (1 atoms): 4 s on 16 vCPUs (AMD EPYC).", "PBEsol single point, with a search for lower electronic states, in the DFT code, 2 runs (256 atoms): 18 to 21 s each on one H200.", "RPBE stresses of the perfect crystal, for its lattice, in the DFT code (1 atoms): 4 s on 16 vCPUs (AMD EPYC).", "RPBE single point, with a search for lower electronic states, in the DFT code, 2 runs (256 atoms): 20 to 21 s each on one H200.", "r²SCAN single point, with a search for lower electronic states, in the DFT code, 9 runs (144 to 145 atoms): 203 to 1,122 s each on 16 vCPUs (AMD EPYC, Intel Xeon).", "PBEsol single point, with a search for lower electronic states, in the DFT code, 2 runs (144 atoms): 111 to 153 s each on 16 vCPUs (AMD EPYC, Intel Xeon).", "RPBE single point, with a search for lower electronic states, in the DFT code, 2 runs (144 atoms): 243 to 335 s each on 16 vCPUs (Intel Xeon).", "PBEsol single point, with a search for lower electronic states, in the DFT code, 3 runs (144 atoms): 15 to 17 s each on one H100.", "RPBE single point, with a search for lower electronic states, in the DFT code, 3 runs (144 atoms): 19 to 30 s each on one H100."]}